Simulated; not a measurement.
{"property": "nucleation of a metal on a surface: a small cluster, flat against heaped", "metal": "Ag", "atoms": 2, "substrate": "hydroxylated α-Al₂O₃(0001), with 15.3 bridging OH per nm²", "series": ["Ag clusters on hydroxylated α-Al₂O₃(0001), with 15.3 bridging OH per nm², by the number of atoms", "Clusters of 2 atoms on hydroxylated α-Al₂O₃(0001), with 15.3 bridging OH per nm², by the metal", "Clusters of 2 Ag atoms, by the substrate"], "slab": "The slab was cut from the bulk crystal, with 4 Al–O₃–Al layers, of which the lowest is held. Each outer Al was replaced by three H. Its back is bare and relaxed. Its cell has 154 atoms.", "method": "Plane-wave PAW DFT, with a dipole correction, a 2×2 k-mesh and 0.03 eV of Gaussian smearing, from which the energies are extrapolated to none. r²SCAN+rVV10 (cutoff 570 eV) chose the structures. PBEsol (510 eV) and rev-vdW-DF2 (510 eV) relaxed those again wherever they give a value, with no wider search. All are on r²SCAN+rVV10's lattice. HSE06+D3(BJ) (510 eV) gives single points on r²SCAN+rVV10's structures. In the DFT code each final energy had a search for lower electronic states with collinear spins, which doesn't try every magnetic order. There is no spin–orbit, zero-point or thermal term, and no vibrations were calculated. The free atom is in each method's lowest state, which needn't be the real atom's.", "search": "The learned potentials PET-MAD-S v1.6.0 and PET-OMat-S v1.0.0 (with D3) and a third one relaxed 366 random, grown and altered starts, and any that split or came within 4.3 Å of its periodic image was dropped. r²SCAN+rVV10 at 450 eV on a 1×1 k-mesh shifted off Γ began to relax 11 of their low structures, and went on with 4, of which 2 had the full settings. A potential also chose some of the relaxations' steps, but every structure here ends on DFT's own forces (at most 0.06 eV/Å, or 0.08 in the other relaxed methods).", "definitions": "A cluster is heaped if an atom sits on top of others, or stands over 1.2 Å above one and clearly further from the slab, so an upright one counts. Any other is called flat, and can be tilted, puckered or even three-dimensional. Either may be a saddle. One under which a bond of the slab has parted counts apart, as reacted. Reactions, alloying and defects weren't searched for. But for their difference, the energies are of the lower of flat and heaped, and a positive binding is a gain.", "known_errors": "This method missed our own marks against measurements. In r²SCAN+rVV10, dimers' binding on metals had a median error of 47% (0.09 eV; always guessing the measured median gives 34%), too strong in 6 of 14, with the right sign in 10 of 11 changes over 0.1 eV. Lone atoms' binding, nearly all on metals, had a median error of 26% (0.53 eV; always guessing the measured median gives 15%), too strong in 21 of 26, with the right sign in 48 of 62 changes over 0.1 eV. Whether the flat cluster of six is the lower gave the observed wetting in 50 of 59 pairs, and wrongly said 'wets' in 9 and 'does not wet' in 0, while guessing that metals alone are wetted gets 50. No nitride, silica or passivated face was among these. A search of twice the effort from another seed, on 25 random pairs of this sort, ended over 0.1 eV lower for 8 of 129 structures and as much higher for 1 (by at most 1.2 eV, or 11% of that one's binding against free atoms). It found 6 forms that the first hadn't, and missed 3. With a denser mesh (and a metal one layer thicker) or a wider sheet, the binding per atom of 12 clusters of four against free atoms moved by at most 0.09 eV (2%). Heaped less flat moved by at most 0.11 eV (10% of its mean size), but for one case whose new search missed the lowest heap, by 2.0 eV.", "energies_eV": {"binding per atom, against lone adatoms": {"r²SCAN+rVV10": 0.79, "PBEsol": 0.96, "rev-vdW-DF2": 0.86, "HSE06+D3(BJ)": 0.78}, "binding of the last atom, against a lone adatom": {"r²SCAN+rVV10": 1.59, "PBEsol": 1.92, "rev-vdW-DF2": 1.71, "HSE06+D3(BJ)": 1.56}, "energy per atom over the bulk metal": {"r²SCAN+rVV10": 1.74, "PBEsol": 1.68, "rev-vdW-DF2": 1.44}, "binding per atom, against free atoms": {"r²SCAN+rVV10": 1.44, "PBEsol": 1.41, "rev-vdW-DF2": 1.33, "HSE06+D3(BJ)": 1.31}}, "agreement_on_the_sign": {"binding per atom, against lone adatoms": "all 4 methods agree"}, "forms_not_found": {"flat": "Of the flat structures that r²SCAN+rVV10 followed, 3 became heaped."}, "structures_in_r²SCAN+rVV10": {"surface_cell_ang": [[12.58, 0.0], [-6.29, 10.89]], "heaped": {"shape": "a line", "raised_atoms": 1, "distances_between_neighbours_ang": [2.52], "each_atom's_nearest_in_the_slab_ang": ["H 4.03", "O 2.23, H 2.50"], "heights_over_the_clean_slab's_highest_atom_but_H_ang": [4.57, 2.15], "largest_move_of_a_slab_atom_but_H_ang": 0.06, "bader_charge_e": -0.06, "atoms'_Hirshfeld_moments_muB": [0.0, 0.0], "moment_of_the_cell_muB": 0.0, "highest_filled_and_lowest_empty_level_on_the_mesh_from_the_vacuum_eV": [-4.81, -1.9], "binding_within_the_cluster_lifted_off_and_frozen_eV": 1.78, "binding_of_that_frozen_cluster_to_the_slab_eV": 1.09, "distance_to_its_periodic_image_ang": 12.2, "atoms_from_its_middle_ang": ["Ag -0.31 -0.15 1.21", "Ag 0.31 0.15 -1.21"], "nearest_slab_atoms_ang": ["O 0.70 0.53 -3.38", "H -1.82 0.36 -2.49", "H 1.45 1.16 -3.40", "H -0.71 2.32 -2.50", "H 0.30 -2.42 -2.54", "O -1.90 0.09 -3.41", "H 2.78 -1.30 -2.51", "O -0.07 -2.13 -3.37", "Al 1.06 -1.03 -4.29"]}}, "states_in_HSE06+D3(BJ)": {"heaped": {"moment_of_the_cell_muB": 0.0, "highest_filled_and_lowest_empty_level_on_the_mesh_from_the_vacuum_eV": [-4.91, -1.68]}, "clean slab": {"band_edges_from_the_vacuum_on_a_3x3_mesh_through_Gamma_eV": [-6.32, -0.63]}}, "lone_adatom": {"binding_against_the_free_atom_eV": {"r²SCAN+rVV10": 0.64, "PBEsol": 0.45, "rev-vdW-DF2": 0.47, "HSE06+D3(BJ)": 0.53}, "in_r²SCAN+rVV10": {"each_atom's_nearest_in_the_slab_ang": ["O 2.32, H 2.60"], "heights_over_the_clean_slab's_highest_atom_but_H_ang": [2.27], "largest_move_of_a_slab_atom_but_H_ang": 0.05, "bader_charge_e": -0.03, "atoms'_Hirshfeld_moments_muB": [0.8], "moment_of_the_cell_muB": 1.0, "highest_filled_and_lowest_empty_level_on_the_mesh_from_the_vacuum_eV": [-4.14, -2.84]}}, "free_atom's_unpaired_electrons": {"r²SCAN+rVV10": 1.0, "PBEsol": 1.0, "rev-vdW-DF2": 1.0, "HSE06+D3(BJ)": 1.0}, "bulk_metal_cohesive_energy_eV": {"r²SCAN+rVV10": 3.17, "PBEsol": 3.09, "rev-vdW-DF2": 2.77}, "clean_slab_in_r²SCAN+rVV10": {"band_edges_from_the_vacuum_on_a_3x3_mesh_through_Gamma_eV": [-5.57, -0.57]}, "run_times": ["relaxations with a learned potential, and not DFT, 4 runs (155 to 156 atoms): 1 to 15 s each on one shared H100.", "search for a cluster's structures on the learned potential PET-MAD-S v1.6.0, 2 runs (155 to 156 atoms): 259 to 735 s each on 8 vCPUs (Intel Xeon).", "search for a cluster's structures on the learned potential PET-OMat-S v1.0.0, 2 runs (155 to 156 atoms): 925 to 1,376 s each on 8 vCPUs (AMD EPYC, Intel Xeon).", "r²SCAN+rVV10 points of a first look at a cluster (first steps chosen on PET-MAD-S v1.6.0, corrected to them), in the DFT code, 7 runs (155 to 156 atoms): 80 to 313 s each on 8 vCPUs (AMD EPYC, AMD EPYC 9755, Intel Xeon).", "r²SCAN+rVV10 points of a first look at a cluster (first steps chosen on PET-OMat-S v1.0.0, corrected to them), in the DFT code, 8 runs (155 to 156 atoms): 78 to 382 s each on 8 vCPUs (AMD EPYC, AMD EPYC 9755, Intel Xeon).", "r²SCAN+rVV10 points of a first look at a cluster, in the DFT code, 4 runs (155 to 156 atoms): 64 to 218 s each on 8 vCPUs (AMD EPYC, AMD EPYC 9755).", "r²SCAN+rVV10 points that relax a cluster, in the DFT code, 4 runs (155 to 156 atoms): 49 to 199 s each on 8 vCPUs (AMD EPYC, AMD EPYC 9755, Intel Xeon).", "r²SCAN+rVV10 points that relax a cluster (first steps chosen on PET-MAD-S v1.6.0, corrected to them), in the DFT code, 2 runs (155 to 156 atoms): 124 to 148 s each on 8 vCPUs (Intel Xeon).", "r²SCAN+rVV10 points that relax a cluster, with the search for lower states, in the DFT code, 3 runs (155 to 156 atoms): 250 to 481 s each on 16 vCPUs (AMD EPYC, Intel Xeon).", "PBEsol points that relax a cluster, with the search for lower states, in the DFT code (156 atoms): 212 s on 16 vCPUs (AMD EPYC).", "rev-vdW-DF2 points that relax a cluster, with the search for lower states, in the DFT code (156 atoms): 264 s on 16 vCPUs (Intel Xeon).", "HSE06+D3(BJ) single point of a cluster on its slab, with the search for lower states, in the DFT code, 2 runs (155 to 156 atoms): 2,382 to 3,213 s each on 32 vCPUs (Intel Xeon).", "r²SCAN+rVV10 single points of a cluster lifted off its slab, with the search for lower states, in the DFT code (2 atoms): 69 s on 8 vCPUs (Intel Xeon).", "r²SCAN+rVV10 relaxation of a clean slab (154 atoms): 156 s on 16 vCPUs (AMD EPYC).", "test of whether clusters break a slab's bonds, on the learned potential PET-MAD-S v1.6.0 (158 atoms): 262 s on 4 vCPUs (Intel Xeon).", "test of whether clusters break a slab's bonds, on the learned potential PET-OMat-S v1.0.0 (158 atoms): 350 s on 4 vCPUs (Intel Xeon).", "drawing of a cluster's random starts, 14 runs (155 to 160 atoms): 1 to 3 s each on 4 vCPUs (AMD EPYC, Intel Xeon).", "r²SCAN+rVV10 points that relax a cluster (first steps chosen on PET-OMat-S v1.0.0, corrected to them), in the DFT code, 2 runs (155 atoms): 141 to 251 s each on 8 vCPUs (AMD EPYC).", "r²SCAN+rVV10 points that relax a cluster, with the search for lower states (first steps chosen on PET-MAD-S v1.6.0, corrected to them), in the DFT code (155 atoms): 297 s on 16 vCPUs (AMD EPYC).", "PBEsol relaxation of a clean slab, 2 runs (154 atoms): 37 to 89 s each on 16 vCPUs (AMD EPYC).", "PBEsol points that relax a cluster, with the search for lower states (first steps chosen on PET-MAD-S v1.6.0, corrected to them), in the DFT code (155 atoms): 357 s on 16 vCPUs (Intel Xeon).", "rev-vdW-DF2 relaxation of a clean slab, 2 runs (154 atoms): 47 to 117 s each on 16 vCPUs (AMD EPYC).", "rev-vdW-DF2 points that relax a cluster, with the search for lower states (first steps chosen on PET-MAD-S v1.6.0, corrected to them), in the DFT code (155 atoms): 226 s on 16 vCPUs (AMD EPYC).", "r²SCAN+rVV10 single point of a clean slab, with the search for lower states, in the DFT code (154 atoms): 119 s on 16 vCPUs (AMD EPYC).", "r²SCAN+rVV10 states of a free atom in the DFT code (1 atoms): 38 s on 8 vCPUs (AMD EPYC).", "r²SCAN+rVV10 relaxation of a bulk metal in the DFT code (1 atoms): 9 s on 8 vCPUs (AMD EPYC).", "r²SCAN+rVV10 single point of a clean slab, for its band edges, in the DFT code (154 atoms): 10 s on one H200.", "PBEsol single point of a clean slab, with the search for lower states, in the DFT code (154 atoms): 77 s on 16 vCPUs (AMD EPYC).", "PBEsol states of a free atom in the DFT code (1 atoms): 12 s on 8 vCPUs (AMD EPYC).", "PBEsol relaxation of a bulk metal in the DFT code (1 atoms): 8 s on 8 vCPUs (AMD EPYC).", "rev-vdW-DF2 single point of a clean slab, with the search for lower states, in the DFT code (154 atoms): 87 s on 16 vCPUs (AMD EPYC).", "rev-vdW-DF2 states of a free atom in the DFT code (1 atoms): 23 s on 8 vCPUs (AMD EPYC).", "rev-vdW-DF2 relaxation of a bulk metal in the DFT code (1 atoms): 9 s on 8 vCPUs (AMD EPYC).", "HSE06+D3(BJ) single point of a clean slab, with the search for lower states, in the DFT code (154 atoms): 43 s on one H200.", "HSE06+D3(BJ) states of a free atom in the DFT code (1 atoms): 24 s on 8 vCPUs (AMD EPYC).", "HSE06+D3(BJ) single point of a clean slab, for its band edges, in the DFT code (154 atoms): 13 s on one H100."]}